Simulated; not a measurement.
{"reaction": "Mo(OH)2F4 + H2O → Mo(OH)3F3 + HF", "what": "Protolysis in the gas: the OH of H2O takes the place of F on Mo, and that leaves with its H.", "about": "One reaction of two uncharged molecules in the gas. The first is a precursor for atomic layer or chemical vapour deposition, a fragment of one or the product of its earlier exchanges, and the other a co-reactant, etchant, by-product or radical that it may meet. Such reactions run where doses overlap, and are only analogues of those on a surface. The reaction was listed by rule, so the same pair may react faster in another way, and its molecules may never have been made. Each is taken as a monomer, though some, such as BH3 and many of Al's, dimerise. Formulas show which atoms are joined, and no multiple bonds.", "method": {"program": "PySCF 2.15.1, in Gaussian basis sets with density fitting. Elements beyond Kr have scalar-relativistic core potentials, and lighter ones no relativity.", "search": "The learned potential OrbMol-v2 searched each molecule's shapes, conformers and spins. It sought the path from random guesses with the bonds half made, and by drawing the free molecules together, and followed each saddle down on both sides. Isomers of one complex are taken to interconvert freely.", "structures": "The lowest few forms of each molecule and the lowest path's saddles were relaxed in ωB97X-D3(BJ), in def2-TZVP with def2-SVP on C and H. So were that path's intermediates, and the reactants' complex and the deepest one where the potential binds them by over 34 kJ/mol, in one whole spin. That functional also gave the harmonic vibrations (by finite differences), the dipoles, the Mayer bond orders and the Hirshfeld charges, whose free atoms are spherical, spin-restricted Hartree–Fock ones.", "energies": "Single points on those structures in def2-TZVPD, with no counterpoise correction. ωB97M-V is the main method, and each molecule has the spin that is lowest in it. Open shells are unrestricted, and so is a singlet saddle, pair's complex or molecule with a partly filled d shell, where ωB97X-D3(BJ) finds that lower. Those states were tested for stability only in that functional, from which the others start. The d⁰ molecules of Cr, Ru and Os were tested too, unless a doubt says otherwise, but are taken as open shells only where all four functionals prefer that by 8 kJ/mol or more, since exact exchange favours it. Other singlet molecules are restricted and untested. r²SCAN has no exact exchange, and usually puts barriers too low. Spin–orbit coupling is left out, but for the levels of free O, OH and halogen atoms, which are from separate first-order PBE0 runs in our DFT code.", "CCSD(T)": "On restricted Hartree–Fock orbitals with a frozen core, in def2-TZVPP, plus MP2's change on going to def2-QZVPP. It isn't extrapolated to a complete basis. Transition metals' outer s and p shells, and the d shells of Ga to Br and In to I, are correlated in these valence bases with no counterpoise correction, which overbinds their saddles and complexes (by up to 26 kJ/mol, or 39%, in a few tests in MP2).", "thermal_terms": "Ideal gases at 1 bar, of rigid rotors with unscaled harmonic vibrations, each in one conformer. The entropy of modes under about 100 cm⁻¹ is damped by Grimme's formula. All the methods share these terms.", "rates": "Transition-state theory from the free reactants over each saddle, with Eckart's tunnelling. That is in series with their meeting, as hard spheres 5 Å across, and with the products' parting, by detailed balance with such a meeting (or for a single product, with its falling apart at kT/h). They're forward rates, in the limit of high pressure, with any complex in a steady state. An error of 10 kJ/mol changes one eightfold at 300 °C. The shared entropies' error can be tenfold too, and isn't in the spread."}, "known_errors": ["Against measurements on small molecules, ωB97M-V missed three of our five marks. Its reaction enthalpies are off by 7 kJ/mol on average (8%) in 27 cases with no transition metal, which passed, and by 20 (24%) in 14 with one, which missed. Its 16 rates of abstraction are off threefold on average, which passed. Its 12 other rates are off twentyfold, and their changes between like cases by 106%, which missed. The worst are its only two of transition metals: Ti(NMe2)4 with NH3 is ten million times too slow, for no known reason, and Fe(CO)4 with H2, which changes spin, 20,000 times too fast. Its 20 activation energies are off by 7 kJ/mol (42%), which missed. In that order CCSD(T), which lacks that Ti case, is off by 6%, 16%, elevenfold, eightfold and 21%. Four more cases have no calculated rate. Nearly all the rates are of silanes and germanes, and none is of Mo, W, Ru, Rh or Ir, nor of an exchange between centres, a silylation, an addition to an oxo or a transfer of O.", "In 47 random cases with a rate, most of them small, a separate search from other random starts gave one over ten times higher in 1 (2%), by 300,000 times, and over ten times lower in 2.", "DFT refines only the potential's lowest saddle for a stage, unless that fails. "], "molecules": {"Mo(OH)2F4": {"spin": "singlet", "reacting_bonds": ["Mo–F 1.84 Å, order 0.94"], "charges_e": ["Mo +1.09"], "dipole_D": 2.23, "symmetry_number": 2}, "H2O": {"spin": "singlet", "reacting_bonds": ["H–O 0.96 Å, order 1.00"], "dipole_D": 2.05, "symmetry_number": 2}, "Mo(OH)3F3": {"spin": "singlet", "reacting_bonds": ["Mo–O 1.85 Å, order 1.16"], "charges_e": ["Mo +1.07"], "dipole_D": 2.48, "symmetry_number": 3}, "HF": {"spin": "singlet", "reacting_bonds": ["H–F 0.93 Å, order 0.97"], "dipole_D": 1.9, "symmetry_number": 1}}, "reaction_enthalpy_at_298_K_kJ_mol": {"ωB97M-V": 17.6, "PW6B95-D3(BJ)": 16.9, "PBE0-D3(BJ)": 16.5, "r²SCAN-D4": 21.5, "CCSD(T)": 11.2, "range": "10.3 kJ/mol, 62% of their mean size", "signs": "agree"}, "of_which_zero_point_kJ_mol": -1.1, "reaction_entropy_at_298_K_J_mol_K": -10.2, "ωB97M-V_reaction_free_energy_at_1_bar_kJ_mol": {"100 °C": 21.3, "200 °C": 22.2, "300 °C": 22.9, "400 °C": 23.5}, "paths": [{"whole_spin": "singlet", "tries": 312, "path": "The lowest found. A lower one may exist.", "stages": [{"saddle_between": "the reactants' complex and the products' complex, by descents in DFT", "imaginary_mode_cm-1": "456i", "enthalpy_over_the_free_reactants_at_298_K_kJ_mol": {"ωB97M-V": 42.5, "PW6B95-D3(BJ)": 46.0, "PBE0-D3(BJ)": 43.4, "r²SCAN-D4": 32.5, "CCSD(T)": 36.7, "range": "13.5 kJ/mol, 34% of their mean size", "signs": "agree"}, "of_which_zero_point_kJ_mol": 9.0, "entropy_at_298_K_J_mol_K": -168.0, "parting": ["Mo–F 2.23 Å, order 0.44", "H–O 1.27 Å, order 0.36"], "forming": ["Mo–O 2.05 Å, order 0.76", "H–F 1.08 Å, order 0.58"], "charge_on_the_first_reactants_atoms_e": -0.04, "structure_Å": "Mo 0.00 0.00 0.00; F 1.04 -1.37 0.64; F 0.16 0.79 1.69; F -1.45 -1.08 1.31; F -1.47 1.03 -0.27; O 1.34 1.32 -0.25; H 1.47 1.80 0.58; O 0.58 -0.18 -1.77; H 1.30 0.43 -1.99; O -1.16 -1.47 -0.82; H -1.55 -1.61 0.38; H -0.70 -2.11 -1.38"}], "lowest_complexes_found": [{"what": "the reactants' complex", "enthalpy_over_the_free_reactants_at_298_K_kJ_mol": {"ωB97M-V": -46.1, "PW6B95-D3(BJ)": -43.7, "PBE0-D3(BJ)": -48.6, "r²SCAN-D4": -49.6, "range": "5.9 kJ/mol, 13% of their mean size", "signs": "agree"}, "entropy_at_298_K_J_mol_K": -129.7, "parting": ["Mo–F 1.90 Å, order 0.77", "H–O 0.97 Å, order 0.96"], "forming": ["Mo–O 3.70 Å, order 0.02", "H–F 2.01 Å, order 0.03"], "other_bonds_between_the_two": ["H–O 1.56 Å, order 0.20"], "charge_on_the_first_reactants_atoms_e": -0.15}]}], "rates": {"°C": [100, 200, 300, 400], "log10_rate_constant_cm3_per_molecule_and_s": {"ωB97M-V": [-21.1, -19.7, -18.7, -18.0], "PW6B95-D3(BJ)": [-21.6, -20.1, -19.1, -18.3], "PBE0-D3(BJ)": [-21.2, -19.8, -18.8, -18.1], "r²SCAN-D4": [-19.7, -18.6, -17.8, -17.3], "CCSD(T)": [-20.3, -19.0, -18.2, -17.6], "range": [1.9, 1.5, 1.3, 1.0]}, "ωB97M-V_log10_chance_per_collision": [-11.8, -10.5, -9.6, -8.9], "ωB97M-V_limited_at_300_°C_by": "a saddle", "ωB97M-V_tunnelling_factor_at_the_highest_saddle": [1.1, 1.1, 1.1, 1.0]}, "run_times": ["search over shapes, conformers and spins, with the learned potential OrbMol-v2, 4 runs (2 to 10 atoms): 12 to 44 s each on 4 vCPUs (AMD EPYC, Intel Xeon).", "ωB97X-D3(BJ) relaxations and vibrations, and single points in four functionals, in PySCF, 2 runs (9 to 10 atoms): 721 to 1,225 s each on 8 vCPUs (AMD EPYC).", "ωB97X-D3(BJ) relaxations and vibrations, and single points in four functionals, in PySCF, 2 runs (2 to 3 atoms): 10 to 18 s each on 4 vCPUs (AMD EPYC).", "search for a reaction's path, with the learned potential OrbMol-v2, 2 runs (12 atoms): 554 to 627 s each on 16 vCPUs (AMD EPYC).", "ωB97X-D3(BJ) saddle search and vibrations, and single points in four functionals, in PySCF (12 atoms): 2,064 s on 8 vCPUs (AMD EPYC).", "ωB97X-D3(BJ) relaxation of a complex, its vibrations, and single points in four functionals, in PySCF (12 atoms): 967 s on 8 vCPUs (AMD EPYC).", "CCSD(T) in a triple-zeta basis, and MP2 in that and a quadruple-zeta one, in PySCF, 3 runs (9 to 12 atoms): 1,098 to 3,573 s each on 16 vCPUs (AMD EPYC).", "CCSD(T) in a triple-zeta basis, and MP2 in that and a quadruple-zeta one, in PySCF, 2 runs (2 to 3 atoms): 4 to 5 s each on 4 vCPUs (AMD EPYC)."]}